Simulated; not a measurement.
{"formula": "Ba3YScS6", "space_group": "R-3c", "property": "surface energy and band edges", "of": {"face": "(0 2 -2 1)", "terminations": ["S, with BaYS (out of BaYS2) at 0.87 Å and S at 1.28 Å beneath it as cut", "S (out of BaYS2), with S at 0.39 Å, Ba2Sc at 1.19 Å, S at 1.56 Å, S at 2.00 Å, BaYS2 at 2.42 Å and S at 2.84 Å beneath it as cut"]}, "method": {"name": "r²SCAN+rVV10 on a slab", "program": "dft"}, "notes": ["The cut isn't flat, but goes round some atoms.", "The cut breaks 16.9 Ba–S (3.15 to 3.32 Å), 1.7 Y–S (2.76 Å) and 0.8 Sc–S (2.59 Å) bonds per nm², for the two new faces together.", "The slab's two sides differ, so its energy and stress are their means, and any pair of numbers is in the order of the terminations.", "The slab is bare and stoichiometric. A learned potential (PET-OMat) chose its cut.", "The remaining notes are on the crystal's structure and ground state.", "The gap in r²SCAN+rVV10 is typically 20 to 30% too narrow, by our tests."], "caution": "Some of these results are doubtful; see the notes after them.", "values": {"mean_surface_energy_J_per_m2": null, "ionisation_energy_eV": null, "electron_affinity_eV": null}, "structure": {"cell": {"a": 12.074, "c": 13.773}, "sites": [["Ba", "18e", 0.377, 0, 0.25], ["Y", "6a", 0, 0, 0.25], ["Sc", "6b", 0, 0, 0], ["S", "36f", 0.0244, 0.1798, 0.3847]], "relaxed_in": "r²SCAN+rVV10", "starting_structure": "a guess, made by putting other elements into another crystal's structure, and relaxing or resizing it with learned potentials", "slab": {"atoms": 110, "thickness_A": 24.4, "surface_cell": {"a": 11.53, "b": 11.53, "gamma": 116.8}}}, "ground_state": {"method": "r²SCAN+rVV10", "program": "dft", "energy_above_hull_meV_per_atom": 0, "magnetic_order": "none"}, "notes_on_the_results": {"notes": ["As cut, the slab has an electric field inside, from a polar cut or from charge that passes between its sides, and it wasn't relaxed. Another termination of this face needn't have one. Such a field tilts a slab's levels, and makes its energy depend on its thickness. So its figures are unreliable, and none is given as a value."], "on_the_method": {"known_error": "None applies, since it gives no value."}}, "run_times": {"this_property": ["The learned potential PET-OMat, first guess at the structure, which DFT may not use (22 atoms): 9 s on 4 vCPUs (AMD EPYC).", "The learned potential PET-OMat, screening and relaxations of candidate slabs, 6 runs: from 53 s (at most 128 atoms, 1 face) to 3.6 min (at most 128 atoms, 12 faces) on 16 vCPUs, summing to 15 min.", "r²SCAN+rVV10 relaxation in a fixed cell, 6 runs (4 k-points, cell with vacuum): from 21 s (44 atoms, 4 steps) to 1.7 min (110 atoms, 6 steps) on 16 vCPUs (AMD EPYC), summing to 4.6 min.", "r²SCAN+rVV10 single point, 22 runs: from 11 s (44 atoms, 2 k-points, cell with vacuum) to 6.5 min (110 atoms, 25 k-points, cell with vacuum) on 16 vCPUs (AMD EPYC), summing to 31 min.", "r²SCAN+rVV10 single point, 5 runs (22 atoms): from 19 s (3×3×3 k-mesh) to 32 s (32 k-points) on 4 vCPUs, summing to 2.0 min.", "r²SCAN+rVV10 single point with band energies, 3 runs (cell with vacuum): from 65 s (66 atoms, 6 k-points, bands at 17 k-points) to 2.7 min (110 atoms, 4 k-points, bands at 14 k-points) on 16 vCPUs (AMD EPYC), summing to 5.2 min.", "r²SCAN+rVV10 single point with band energies (22 atoms, 3×3×3 k-mesh, bands at 1 k-point): 19 s on 4 vCPUs (AMD EPYC).", "HSE06 single point with band energies (22 atoms, 3×3×3 k-mesh, bands at 3 k-points): 40 s on 16 vCPUs (AMD EPYC).", "HSE06 single point, 3 runs (cell with vacuum): from 50 s (44 atoms, 2 k-points) to 2.2 min (66 atoms, 2 k-points) on 16 vCPUs (AMD EPYC), summing to 4.3 min.", "Together these used 16 vCPU-hours.", "These runs were for 8 cuts of its faces together."]}}